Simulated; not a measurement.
{"title": "N (adatom) + As (top layer) → N (top layer) + As (adatom), on InAs(110)", "sort": "incorporation of an adatom", "process": "epitaxy on InAs from the vapour, or its doping, pretreatment or contamination", "equation": "N (adatom) + As (top layer) → N (top layer) + As (adatom)", "surface": "InAs(110): unreconstructed, and the face of cleavage rather than the usual one of growth. It is clean.", "series": [{"series": "incorporation of an adatom, as the dopant changes (its sublattice: anion sites; crystal: InAs; face: (110); cover: none)", "what_changes": "the dopant", "here": "N"}, {"series": "incorporation of an adatom, as the crystal changes (dopant: N; its sublattice: anion sites; face: (110); cover: none)", "what_changes": "the crystal", "here": "InAs"}], "method": {"slab": "The slab has 5 atomic layers, and was built at the bulk's r²SCAN+rVV10 lattice constants. Its lowest layer is held, as is the underside's ending of H. The top's reconstruction and cover were chosen, and weren't tested against others. For this record DFT relaxed all but the 24 held atoms of the slab's 73 (In₃₀As₃₀NH₁₂), in a periodic cell of 12.90 by 12.17 Å at 90° (1.57 nm²) that is 25 Å high.", "dft": "Plane-wave PAW DFT in our DFT code, with a cutoff of 510 eV (around which the plane waves fade out), a 2×2 mesh of k-points shifted from Γ by 0.5 and 0.5 of a step, Gaussian smearing of 0.02 eV and a dipole correction. Structures were converged on r²SCAN+rVV10's own forces, to 0.03 eV/Å unless a doubt says otherwise, by our optimiser, in which a learned potential only chooses the next point. Each energy is then a single point with a search for lower electronic states, magnetic ones included. The values in HSE06-D3(BJ), rev-vdW-DF2 and RPBE are such single points on r²SCAN+rVV10's structures, and not those methods' own minima or saddles. RPBE has no dispersion term, so can put a state that dispersion binds, as it does a large adsorbed molecule, far too high.", "search": "Where a state's sites or forms were searched, that was done with the potential PET-MAD (PET-MAD-S 1.6, learned from r²SCAN without spin), with D3(BJ) added. DFT relaxed the lowest few, and its lowest is given, passing over any that were seen to have split or swapped atoms. A lower form may exist."}, "known_errors": ["This sort of energy hasn't been checked against measurements.", "On our structures, mostly of non-metals, VASP's single points repeated 133 of r²SCAN+rVV10's barriers to 0.008 eV on average (1% of their mean size), and 159 reaction energies to 0.012 eV (1%). A finer k-mesh moved such values by under 0.01 eV on average (under 1%), and by 0.17 eV at most.", "Energies are electronic ones, extrapolated to no smearing, with no zero-point, thermal or entropy terms and no spin–orbit coupling. They hold for this slab and coverage, and the slab's size wasn't varied for this case."], "doubts": ["Some of these results are doubtful; see the notes after them."], "values": [{"quantity": "incorporation energy", "definition": "The change in energy as an adatom of N and one As atom of the top layer swap roles, which is negative where that is favoured. Each adatom is in the lowest place that was found near the site, other than those in which it enters the lattice, which can be lower. The displaced atom is kept out of the dopant's own bonds, where it can lie lower. No path between the two was calculated.", "eV": {"r²SCAN+rVV10": -0.17, "HSE06-D3(BJ)": -0.08, "rev-vdW-DF2": -0.15, "RPBE": -0.12}, "agreement": "The slab's 3 methods with dispersion agree on the sign, and span 0.09 eV, or 53% of r²SCAN+rVV10's value. RPBE, without dispersion, has the same sign as r²SCAN+rVV10."}], "states": {"about": "All of these are r²SCAN+rVV10's, unless a key names another method. An atom's number is its place in the cell, and a bonded neighbour is any atom within about 1.3 times the sum of the covalent radii, which at a saddle can be a mere contact. Atoms' moments are Hirshfeld's. A slab's gap and edges are those of the whole thin slab at its k-points, surface states and underside included, so they aren't the material's own. Those points omit Γ, so they can overstate even the slab's gap, and serve only to compare states. The dipole is the whole cell's, and is positive where its positive end is on top.", "each": [{"state": "N as an adatom", "formula": "In₃₀As₃₀NH₁₂", "forms_relaxed_by_dft": 3, "bonded_neighbours_Å": {"N73": "As4 1.78, In7 2.07", "As4": "N73 1.78, In8 2.63, In16 2.74, In7 3.24"}, "bader_charges_e": {"N73": -1.12, "As4": 0.22}, "moments_muB": {"cell": 1.0, "N73": 0.59, "As4": 0.13}, "gap_eV": {"r²SCAN+rVV10": 1.16, "HSE06-D3(BJ)": 1.66}, "band_edges_from_the_vacuum_eV": {"r²SCAN+rVV10": {"highest_filled": -5.25, "lowest_empty": -4.09}, "HSE06-D3(BJ)": {"highest_filled": -5.46, "lowest_empty": -3.79}}, "dipole_e_Å": 0.02, "positions_Å": "As4 2.45 4.34 16.49; In7 -0.31 5.86 15.72; In8 4.59 5.58 15.59; In16 2.14 3.07 14.08; N73 1.43 5.76 16.84"}, {"state": "N in the top layer, and the As atom that it displaced as an adatom nearby", "formula": "In₃₀As₃₀NH₁₂", "forms_relaxed_by_dft": 8, "bonded_neighbours_Å": {"As73": "As5 2.41, In9 2.58", "N4": "In8 2.06, In7 2.07, In16 2.13"}, "bader_charges_e": {"As73": -0.23, "N4": -1.44}, "moments_muB": {"cell": 1.0, "As73": 0.7}, "gap_eV": {"r²SCAN+rVV10": 1.19, "HSE06-D3(BJ)": 1.61}, "band_edges_from_the_vacuum_eV": {"r²SCAN+rVV10": {"highest_filled": -5.23, "lowest_empty": -4.05}, "HSE06-D3(BJ)": {"highest_filled": -5.42, "lowest_empty": -3.8}}, "dipole_e_Å": 0.13, "positions_Å": "N4 1.95 4.43 15.42; As5 5.87 4.06 16.39; In7 13.03 5.40 15.37; In8 3.80 5.34 15.43; In9 8.99 5.85 15.90; In16 2.07 2.93 13.91; As73 6.81 6.10 17.27"}]}, "notes_on_the_results": {"doubts": ["The slab is bonded otherwise in the state “N in the top layer, and the As atom that it displaced as an adatom nearby” than in “N as an adatom” (As5–In9 parted), so the energy between them includes that rebuilding."]}, "run_times": ["relaxations with the learned potential PET-MAD and D3(BJ), 2 runs (73 atoms): 114 to 153 s each on 8 vCPUs (AMD EPYC).", "r²SCAN+rVV10 relaxation in our DFT code, with the learned potential PET-MAD choosing the steps, 11 runs (73 atoms): 278 to 782 s each on 16 vCPUs (AMD EPYC, Intel Xeon).", "r²SCAN+rVV10 single point in our DFT code, with a search for lower electronic states, 11 runs (73 atoms): 180 to 405 s each on 16 vCPUs (AMD EPYC, AMD EPYC 9755, Intel Xeon, Intel Xeon 6975P-C, Intel Xeon Platinum 8488C).", "rev-vdW-DF2 single point in our DFT code, with a search for lower electronic states, 2 runs (73 atoms): 171 to 226 s each on 16 vCPUs (Intel Xeon).", "RPBE single point in our DFT code, with a search for lower electronic states, 2 runs (73 atoms): 160 to 230 s each on 16 vCPUs (Intel Xeon).", "HSE06-D3(BJ) single point in our DFT code, with a search for lower electronic states (73 atoms): 1,217 s on 32 vCPUs (Intel Xeon).", "HSE06-D3(BJ) single point in our DFT code, with a search for lower electronic states (73 atoms): 23 s on one H100."]}